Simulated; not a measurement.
{"material": "Im-3m Fe(110) on Ia-3 La₂O₃(110)", "family": "metals on semiconductors and insulators", "design": {"substrate": "La2O3 Ia-3", "film": "Fe", "fit": 1}, "method": "One abrupt interface between two stoichiometric slabs in vacuum, at 0 K, with the film strained to the substrate. Indices are on the axes of each space group's standard setting. Each crystal was relaxed beforehand in r²SCAN+rVV10 in VASP. The learned potential PET-MAD ranked its faces and endings, and with D3 chose the arrangement, and but for magnetic metals and some other magnets set the film's thinning and inner displacements and each slab's far face, which DFT holds as they are. r²SCAN+rVV10 in our DFT code (PAW, 480 eV, dipole correction) relaxed up to 6 Å on each side of the interface, and the same atoms of each slab alone, for up to three pairs of endings. The values are those of the pair with the highest work of separation less the cost of its two cuts, which is the potential's less what the bare slabs gain in DFT. Band edges are those of the unstrained bulk crystals in HSE06, plus any spin–orbit shift from r²SCAN in VASP, lined up by the atoms' potentials in each slab's middle, and followed to the interface along any field there.", "check_against_measurements": {"summary": "The barriers were compared with published measurements on 249 pairs, whatever face was measured and with a pair's two barriers related by its measured gap, and were 0.45 eV off for electrons and 0.53 for holes (root mean square), with the largest misses on wide gaps. Their differences between two substrates under one metal beat predicting none, though for electrons only narrowly without the gaps of over 5 eV, but those between two metals on one substrate didn't: they were 0.44 eV off against 0.38, though 70% of those measured at 0.2 eV or more had the right sign. The works were compared with those of 62 pairs, mostly from liquid drops on ceramics or glass and then raised by 28% (the median by which the solid metals' calculated surface energies exceed their liquids' measured surface tensions), and were 0.76 J/m² too high on average, most of all on nitrides, SiC and diamond, and their differences were worse than predicting none (1.04 against 0.54 J/m²). The dipole is unchecked. Where two metals' barriers were calculated to differ by 0.65 eV or more, the measured difference was typically a third of that, so a ranking of metals is the calculation's, and may not hold in real contacts. The 25 electron barriers that were calculated at 0.6 eV or less, with 1.5 eV or more for holes, were 0.5 eV too low on average. About a fifth of the library was added after this comparison: most of its magnets, ordered alloys and semimetals, every crystal of over 24 atoms, and those with Pr, Nd or a noble gas. Eleven electron barriers with those metals, seven of them Cr's, were then 0.77 eV off, or 0.43 without Cr on BN, which was 2.2 eV too low. Three more were stopped unfinished.", "properties": {"electron barrier": {"bar": "missed, with an error in a change of substrate of 0.63 eV, against a bar of 0.40 and 1.31 for predicting no change", "least_change_taken_as_resolved": "0.65 eV"}, "hole barrier": {"bar": "missed, with an error in a change of substrate of 0.80 eV, against a bar of 0.40 and 1.71 for predicting no change", "least_change_taken_as_resolved": "0.8 eV"}}, "failed": {"a barrier's change between two metals on one substrate": "an error of 0.44 eV, against a bar of 0.40 and 0.38 for predicting no change", "work of separation": "an error in a change of 1.04 J/m², against a bar of 0.45 and 0.54 for predicting no change"}}, "known_limit": "Against measurements of liquid metals on crystals with a gap, this method's works of separation did worse than predicting no change. They are those of ideal, clean faces, and can be many times the measured ones, above all on diamond, SiC and nitrides.", "warnings": ["Only those faces of La₂O₃ that have small cells were tried, so it may have one of lower energy.", "Nothing tests how far the two crystals would react in time, or whether this interface could be grown. Other faces, endings or oxygen contents can give very different values."], "caution": "Some of these results are doubtful; see the notes after them.", "substrate": {"formula": "La2O3", "space_group": "Ia-3", "lattice_lengths_A": [11.335, 11.335, 11.335], "face": "(110)", "cells_in_the_ending": 1, "outer_planes_before_relaxing": "LaO₃, La₃O₃ at 0.4 Å, La₃O₄ at 2.2 Å, LaO₂ at 2.5 Å", "on_the_relaxed_bare_face": "each element's outermost atom lies at a depth of 0.0 Å for O and 0.1 Å for La", "hse06_gap_eV": 4.91, "r2scan_rvv10_gap_without_spin_orbit_coupling_eV": 3.78, "spin_orbit_coupling_included": true, "bare_ionisation_energy_eV": 5.17, "bare_electron_affinity_eV": 0.26}, "film": {"formula": "Fe", "space_group": "Im-3m", "lattice_lengths_A": [2.855, 2.855, 2.855], "face": "(110)", "cells_in_the_ending": 1, "outer_planes_before_relaxing": "Fe, Fe at 2.0 Å", "note": "The lattice lengths are the unstrained crystal's, and the bare levels the strained film's.", "bare_work_function_eV": 5.05}, "fit": "16 cells of Fe(110) on 1 of La₂O₃(110), with [1-11] along [1-1-1], in 90.8 Å² and 196 atoms; the film is strained by −0.7% and −0.7% in the plane and +0.8% along its normal", "values": {"electron_barrier_eV": 1.22, "hole_barrier_eV": 3.69, "work_of_separation_J_per_m2": 1.25, "shortest_distance_across_A": 2.0, "interface_dipole_eV": 3.57}, "standard_errors": {"electron_barrier_eV": 0.17, "hole_barrier_eV": 0.17, "interface_dipole_eV": 0.11, "shortest_distance_across_A": 0.01}, "definitions": {"electron_barrier_eV": "The substrate's conduction edge less the Fermi level.", "hole_barrier_eV": "The Fermi level less the substrate's valence edge.", "work_of_separation_J_per_m2": "The energy to part the interface into two relaxed slabs, with the film still strained.", "shortest_distance_across_A": "The shortest distance between an atom of the substrate and one of the film.", "interface_dipole_eV": "How far joining raises the film's levels against the substrate's, from where a common vacuum level puts them.", "standard_errors": "Rough allowances for tied endings, a field in a slab, charge in r²SCAN's bands or a semimetal's gap on the k-mesh. They aren't statistical, and leave out the method's own error."}, "search": ["the learned potential PET-MAD, with D3's dispersion, relaxed 32 placings of 2 pairs of endings, and has a work of separation of 1.44 J/m² for this one", "La₂O₃ ends, before relaxing and in one cell of its face, in LaO₃, La₃O₃ at 0.4 Å, La₃O₄ at 2.2 Å, LaO₂ at 2.5 Å", "the potential has no spin, and was given Cr in place of Fe", "in the search, ferromagnetic Fe kept its bulk's structure throughout"], "other_endings": ["in the same DFT with La₂O₃ ending in La₃O₄, LaO₂ at 0.4 Å, LaO₃ at 2.0 Å, La₃O₃ at 2.4 Å, which ranks 0.01 J/m² behind: electron barrier 1.56 eV, hole barrier 3.35 eV, dipole +3.35 eV and work of separation 1.24 J/m², with a bare ionisation energy of 5.04 eV for La₂O₃ and Fe–O nearest across (its joined cell's furthest atom, of O, moved 1.44 Å; less sure, for a rearranged joined cell)", "another pair of endings ties with the first, in this ranking or in the potential's alone, so its values could have come first"], "bonding": "shortest distance across 2.00 Å (Fe–O, the film's atom first); contacts within 1.17 times their covalent radii and 0.7 Å of both atoms' shortest: Fe–O 8.8 per nm² at 2.00–2.32 Å, Fe–La 8.8 per nm² at 3.01–3.59 Å", "structure": {"cell_A": [[9.816, 0.0, 0.0], [-3.272, 9.255, 0.0], [0.0, 0.0, 44.8]], "symbols": "La O O O La La O O O La O La O O La La O O La O La O O O La La O O O La O La O O La La O O La O La O O O La La O O O La O La O O La La O O La O La O O O La La O O O La O La O O La La O O La O La O O O La La O O O La O La O O La La O O La O Fe Fe Fe Fe Fe Fe Fe Fe Fe Fe Fe Fe Fe Fe Fe Fe Fe Fe Fe Fe Fe Fe Fe Fe Fe Fe Fe Fe Fe Fe Fe Fe Fe Fe Fe Fe Fe Fe Fe Fe Fe Fe Fe Fe Fe Fe Fe Fe Fe Fe Fe Fe Fe Fe Fe Fe Fe Fe Fe Fe Fe Fe Fe Fe Fe Fe Fe Fe Fe Fe Fe Fe Fe Fe Fe Fe Fe Fe Fe Fe Fe Fe Fe Fe Fe Fe Fe Fe Fe Fe Fe Fe Fe Fe Fe Fe", "substrate_atoms": 100, "positions_from_the_learned_potential_A": [[1.87, 5.61, 6.93], [5.87, 8.56, 7.03], [5.57, 0.93, 6.98], [4.21, 5.54, 7.11], [4.71, 3.2, 7.17], [-1.84, 7.83, 7.14], [6.94, 3.51, 7.43], [2.18, 3.46, 7.34], [-0.43, 5.98, 7.22], [7.86, 1.27, 7.33], [-0.83, 9.18, 8.65], [4.75, 7.07, 8.73], [2.24, 6.88, 8.81], [-0.58, 2.4, 8.96], [-1.57, 4.6, 8.95], [1.6, 9.25, 9.0], [7.16, 6.83, 9.05], [4.27, 2.35, 9.28], [1.77, 2.19, 9.27], [7.27, 0.12, 9.3], [-1.45, 7.96, 10.84], [7.11, 3.47, 10.88], [4.34, 5.98, 10.87], [-0.54, 5.66, 10.99], [1.82, 6.04, 11.04], [8.34, 1.43, 11.04], [2.22, 3.69, 11.11], [0.87, 8.36, 11.18], [0.89, 0.88, 11.19], [4.74, 3.62, 11.25], [4.17, 9.25, 12.72], [7.99, 4.76, 12.79], [-2.49, 7.17, 12.81], [4.06, 2.02, 12.93], [4.91, 6.94, 13.02], [1.64, 2.31, 13.02], [-0.78, 2.61, 13.11], [2.49, 6.72, 13.23], [1.82, 9.12, 13.25], [5.65, 4.64, 13.32], [8.37, 1.02, 14.8], [2.38, 3.73, 14.87], [-0.9, 5.52, 14.88], [1.04, 0.95, 14.96], [-1.82, 7.83, 15.03], [4.72, 3.21, 15.03], [0.55, 8.24, 15.09], [5.5, 7.94, 15.17], [5.99, 1.17, 15.18], [1.45, 5.92, 15.25], [5.76, 4.56, 16.73], [1.45, 2.45, 16.8], [8.77, 2.27, 16.82], [2.72, 7.07, 16.94], [4.91, 0.0, 17.03], [-1.64, 4.63, 17.03], [3.82, 2.18, 17.12], [-2.23, 6.98, 17.24], [5.09, 6.81, 17.26], [0.78, 4.7, 17.33], [5.09, 3.34, 18.81], [0.55, 8.09, 18.88], [1.04, 1.32, 18.89], [5.99, 1.01, 18.97], [8.37, 1.42, 19.03], [1.82, 6.05, 19.03], [5.5, 8.3, 19.1], [7.44, 3.73, 19.18], [4.17, 5.53, 19.19], [-1.82, 8.23, 19.26], [0.87, 4.6, 20.75], [4.75, 0.12, 20.81], [4.1, 2.53, 20.89], [7.33, 6.67, 20.98], [1.65, 2.32, 21.02], [4.91, 6.93, 21.03], [2.52, 7.24, 21.08], [9.0, 2.03, 21.25], [-1.47, 4.51, 21.23], [-0.9, 9.25, 21.24], [1.83, 5.66, 22.78], [5.69, 8.3, 23.15], [5.69, 0.97, 23.01], [4.41, 5.51, 22.91], [4.74, 3.2, 23.08], [-1.76, 7.94, 22.96], [7.07, 3.65, 23.06], [2.39, 3.37, 23.13], [-0.58, 5.91, 23.23], [8.03, 1.28, 23.22], [2.67, 0.28, 24.12], [4.68, 6.9, 24.85], [2.56, 7.26, 24.24], [-0.36, 2.72, 24.22], [-1.54, 4.56, 24.91], [1.5, 9.09, 24.94], [7.24, 6.55, 26.35], [4.01, 1.9, 26.36], [1.67, 2.16, 25.01], [4.0, 8.84, 26.36], [4.36, 6.83, 37.87], [3.55, 5.67, 35.83], [4.36, 6.83, 33.8], [3.55, 5.67, 31.76], [4.36, 6.83, 29.73], [3.55, 5.67, 27.69], [6.82, 6.83, 37.87], [6.0, 5.67, 35.83], [6.82, 6.83, 33.8], [6.0, 5.67, 31.76], [6.82, 6.83, 29.73], [6.0, 5.67, 27.69], [-0.54, 6.83, 37.87], [-1.36, 5.67, 35.83], [-0.54, 6.83, 33.8], [-1.36, 5.67, 31.76], [-0.54, 6.83, 29.73], [-1.36, 5.67, 27.69], [1.91, 6.83, 37.87], [1.09, 5.67, 35.83], [1.91, 6.83, 33.8], [1.09, 5.67, 31.76], [1.91, 6.83, 29.73], [1.09, 5.67, 27.69], [3.55, 9.14, 37.87], [2.73, 7.99, 35.83], [3.55, 9.14, 33.8], [2.73, 7.99, 31.76], [3.55, 9.14, 29.73], [2.73, 7.99, 27.69], [6.0, 9.14, 37.87], [5.18, 7.99, 35.83], [6.0, 9.14, 33.8], [5.18, 7.99, 31.76], [6.0, 9.14, 29.73], [5.18, 7.99, 27.69], [-1.36, 9.14, 37.87], [-2.18, 7.99, 35.83], [-1.36, 9.14, 33.8], [-2.18, 7.99, 31.76], [-1.36, 9.14, 29.73], [-2.18, 7.99, 27.69], [1.09, 9.14, 37.87], [0.27, 7.99, 35.83], [1.09, 9.14, 33.8], [0.27, 7.99, 31.76], [1.09, 9.14, 29.73], [0.27, 7.99, 27.69], [6.0, 2.2, 37.87], [5.18, 1.05, 35.83], [6.0, 2.2, 33.8], [5.18, 1.05, 31.76], [6.0, 2.2, 29.73], [5.18, 1.05, 27.69], [8.45, 2.2, 37.87], [7.64, 1.05, 35.83], [8.45, 2.2, 33.8], [7.64, 1.05, 31.76], [8.45, 2.2, 29.73], [7.64, 1.05, 27.69], [1.09, 2.2, 37.87], [0.27, 1.05, 35.83], [1.09, 2.2, 33.8], [0.27, 1.05, 31.76], [1.09, 2.2, 29.73], [0.27, 1.05, 27.69], [3.55, 2.2, 37.87], [2.73, 1.05, 35.83], [3.55, 2.2, 33.8], [2.73, 1.05, 31.76], [3.55, 2.2, 29.73], [2.73, 1.05, 27.69], [5.18, 4.52, 37.87], [4.36, 3.36, 35.83], [5.18, 4.52, 33.8], [4.36, 3.36, 31.76], [5.18, 4.52, 29.73], [4.36, 3.36, 27.69], [7.64, 4.52, 37.87], [6.82, 3.36, 35.83], [7.64, 4.52, 33.8], [6.82, 3.36, 31.76], [7.64, 4.52, 29.73], [6.82, 3.36, 27.69], [0.27, 4.52, 37.87], [-0.54, 3.36, 35.83], [0.27, 4.52, 33.8], [-0.54, 3.36, 31.76], [0.27, 4.52, 29.73], [-0.54, 3.36, 27.69], [2.73, 4.52, 37.87], [1.91, 3.36, 35.83], [2.73, 4.52, 33.8], [1.91, 3.36, 31.76], [2.73, 4.52, 29.73], [1.91, 3.36, 27.69]], "relaxed_positions_A": [[1.87, 5.61, 6.93], [5.87, 8.56, 7.03], [5.57, 0.93, 6.98], [4.21, 5.54, 7.11], [4.71, 3.2, 7.17], [-1.84, 7.83, 7.14], [6.94, 3.51, 7.43], [2.18, 3.46, 7.34], [-0.43, 5.98, 7.22], [7.86, 1.27, 7.33], [-0.83, 9.18, 8.65], [4.75, 7.07, 8.73], [2.24, 6.88, 8.81], [-0.58, 2.4, 8.96], [-1.57, 4.6, 8.95], [1.6, 9.25, 9.0], [7.16, 6.83, 9.05], [4.27, 2.35, 9.28], [1.77, 2.19, 9.27], [7.27, 0.12, 9.3], [-1.45, 7.96, 10.84], [7.11, 3.47, 10.88], [4.34, 5.98, 10.87], [-0.54, 5.66, 10.99], [1.82, 6.04, 11.04], [8.34, 1.43, 11.04], [2.22, 3.69, 11.11], [0.87, 8.36, 11.18], [0.89, 0.88, 11.19], [4.74, 3.62, 11.25], [4.17, 9.25, 12.72], [7.99, 4.76, 12.79], [-2.49, 7.17, 12.81], [4.06, 2.02, 12.93], [4.91, 6.94, 13.02], [1.64, 2.31, 13.02], [-0.78, 2.61, 13.11], [2.49, 6.72, 13.23], [1.82, 9.12, 13.25], [5.65, 4.64, 13.32], [8.37, 1.02, 14.8], [2.38, 3.73, 14.87], [-0.9, 5.52, 14.88], [1.04, 0.95, 14.96], [-1.82, 7.83, 15.03], [4.72, 3.21, 15.03], [0.55, 8.24, 15.09], [5.5, 7.94, 15.17], [5.99, 1.17, 15.18], [1.45, 5.92, 15.25], [5.76, 4.56, 16.73], [1.45, 2.45, 16.8], [8.77, 2.27, 16.82], [2.72, 7.07, 16.94], [4.91, 0.0, 17.03], [-1.64, 4.63, 17.03], [3.82, 2.18, 17.12], [-2.23, 6.98, 17.24], [5.09, 6.81, 17.26], [0.78, 4.7, 17.33], [5.09, 3.34, 18.81], [0.55, 8.09, 18.88], [1.04, 1.32, 18.89], [5.99, 1.01, 18.97], [8.37, 1.42, 19.03], [1.82, 6.05, 19.03], [5.5, 8.3, 19.1], [7.44, 3.73, 19.18], [4.17, 5.53, 19.19], [-1.82, 8.23, 19.26], [0.87, 4.57, 20.74], [4.72, 0.12, 20.84], [4.07, 2.53, 20.86], [7.31, 6.67, 20.98], [1.63, 2.28, 21.09], [4.89, 6.96, 21.05], [2.49, 7.24, 21.05], [8.97, 2.02, 21.26], [-1.46, 4.51, 21.26], [-0.92, 9.22, 21.24], [1.82, 5.65, 22.8], [5.65, 8.34, 23.08], [5.66, 1.0, 23.01], [4.38, 5.55, 22.91], [4.73, 3.23, 23.05], [-1.81, 7.91, 23.02], [7.06, 3.69, 23.1], [2.38, 3.35, 23.17], [-0.59, 5.9, 23.22], [8.0, 1.33, 23.28], [2.61, 0.32, 24.06], [4.63, 7.01, 24.84], [2.47, 7.31, 24.16], [-0.36, 2.74, 24.3], [-1.58, 4.62, 24.95], [1.45, 9.12, 24.98], [7.0, 6.67, 25.96], [3.99, 1.92, 26.23], [1.7, 2.17, 25.08], [3.87, 9.01, 26.16], [4.49, 6.89, 37.8], [3.67, 5.74, 35.77], [4.49, 6.89, 33.73], [3.69, 5.74, 31.7], [4.52, 6.89, 29.67], [3.7, 5.7, 27.7], [6.95, 6.89, 37.8], [6.13, 5.74, 35.77], [6.95, 6.89, 33.73], [6.14, 5.73, 31.68], [6.97, 6.89, 29.6], [6.15, 5.71, 27.5], [-0.42, 6.89, 37.8], [-1.23, 5.74, 35.77], [-0.42, 6.89, 33.73], [-1.23, 5.73, 31.71], [-0.4, 6.87, 29.71], [-1.18, 5.72, 27.73], [2.04, 6.89, 37.8], [1.22, 5.74, 35.77], [2.04, 6.89, 33.73], [1.23, 5.74, 31.72], [2.06, 6.88, 29.67], [1.24, 5.68, 27.59], [3.67, 9.21, 37.8], [2.86, 8.05, 35.77], [3.67, 9.21, 33.73], [2.86, 8.05, 31.7], [3.71, 9.21, 29.65], [2.91, 8.02, 27.66], [6.13, 9.21, 37.8], [5.31, 8.05, 35.77], [6.13, 9.21, 33.73], [5.32, 8.04, 31.7], [6.15, 9.18, 29.68], [5.36, 8.07, 27.66], [-1.23, 9.21, 37.8], [-2.05, 8.05, 35.77], [-1.23, 9.21, 33.73], [-2.05, 8.04, 31.69], [-1.22, 9.16, 29.64], [-1.99, 8.03, 27.4], [1.22, 9.21, 37.8], [0.4, 8.05, 35.77], [1.22, 9.21, 33.73], [0.4, 8.04, 31.71], [1.25, 9.21, 29.72], [0.47, 7.98, 27.79], [6.13, 2.27, 37.8], [5.31, 1.11, 35.77], [6.13, 2.27, 33.73], [5.32, 1.12, 31.71], [6.15, 2.26, 29.69], [5.41, 1.14, 27.7], [8.58, 2.27, 37.8], [7.76, 1.11, 35.77], [8.58, 2.27, 33.73], [7.77, 1.11, 31.71], [8.59, 2.23, 29.66], [7.86, 1.13, 27.48], [1.22, 2.27, 37.8], [0.4, 1.11, 35.77], [1.22, 2.27, 33.73], [0.4, 1.09, 31.71], [1.24, 2.24, 29.75], [0.5, 1.11, 27.77], [3.67, 2.27, 37.8], [2.86, 1.11, 35.77], [3.67, 2.27, 33.73], [2.86, 1.1, 31.7], [3.71, 2.27, 29.67], [2.94, 1.03, 27.69], [5.31, 4.58, 37.8], [4.49, 3.42, 35.77], [5.31, 4.58, 33.73], [4.51, 3.44, 31.69], [5.33, 4.57, 29.59], [4.54, 3.41, 27.46], [7.76, 4.58, 37.8], [6.95, 3.42, 35.77], [7.76, 4.58, 33.73], [6.95, 3.42, 31.7], [7.78, 4.57, 29.7], [7.0, 3.41, 27.73], [0.4, 4.58, 37.8], [-0.42, 3.42, 35.77], [0.4, 4.58, 33.73], [-0.41, 3.41, 31.71], [0.43, 4.58, 29.71], [-0.38, 3.42, 27.73], [2.86, 4.58, 37.8], [2.04, 3.42, 35.77], [2.86, 4.58, 33.73], [2.05, 3.43, 31.73], [2.89, 4.58, 29.71], [2.05, 3.4, 27.82]], "largest_force_eV_per_A": 0.11}, "notes_on_the_results": {"warnings": ["Relaxation hadn't settled in the joined cell (0.11 eV/Å)."]}, "run_times": ["structure search with the learned potential PET-MAD and D3 (196 atoms): 318 s on 16 vCPUs (AMD EPYC).", "r²SCAN+rVV10 potentials and edges of a bulk crystal in our DFT code (40 atoms): 14 s on 16 vCPUs (AMD EPYC).", "HSE06 band edges of a bulk crystal in our DFT code (40 atoms): 18 s on 60 vCPUs (AMD EPYC).", "r²SCAN+rVV10 relaxation of a slab in our DFT code, 2 runs (196 atoms): 10,039 to 11,302 s each on 16 vCPUs (Intel Xeon).", "r²SCAN+rVV10 relaxation of a slab in our DFT code, 6 runs (96 to 196 atoms): 80 to 3,838 s each on 16 vCPUs (Intel Xeon).", "r²SCAN+rVV10 single point of a slab in our DFT code, 2 runs (196 atoms): 788 to 940 s each on 60 vCPUs (AMD EPYC, Intel Xeon).", "r²SCAN+rVV10 single point of a slab in our DFT code, 3 runs (96 to 100 atoms): 103 to 268 s each on 16 vCPUs (Intel Xeon)."]}